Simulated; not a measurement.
{"material": "Fd-3m YNi₂(100) on Fm-3m CaS(100)", "family": "metals on semiconductors and insulators", "design": {"substrate": "CaS", "film": "YNi2", "fit": 1}, "method": "One abrupt interface between two stoichiometric slabs in vacuum, at 0 K, with the film strained to the substrate. Indices are on the axes of each space group's standard setting. Each crystal was relaxed beforehand in r²SCAN+rVV10 in VASP. The learned potential PET-MAD ranked its faces and endings, and with D3 chose the arrangement, and but for magnetic metals and some other magnets set the film's thinning and inner displacements and each slab's far face, which DFT holds as they are. r²SCAN+rVV10 in our DFT code (PAW, 480 eV, dipole correction) relaxed up to 6 Å on each side of the interface, and the same atoms of each slab alone, for up to three pairs of endings. The values are those of the pair with the highest work of separation less the cost of its two cuts, which is the potential's less what the bare slabs gain in DFT. Band edges are those of the unstrained bulk crystals in HSE06, plus any spin–orbit shift from r²SCAN in VASP, lined up by the atoms' potentials in each slab's middle, and followed to the interface along any field there.", "check_against_measurements": {"summary": "The barriers were compared with published measurements on 249 pairs, whatever face was measured and with a pair's two barriers related by its measured gap, and were 0.45 eV off for electrons and 0.53 for holes (root mean square), with the largest misses on wide gaps. Their differences between two substrates under one metal beat predicting none, though for electrons only narrowly without the gaps of over 5 eV, but those between two metals on one substrate didn't: they were 0.44 eV off against 0.38, though 70% of those measured at 0.2 eV or more had the right sign. The works were compared with those of 62 pairs, mostly from liquid drops on ceramics or glass and then raised by 28% (the median by which the solid metals' calculated surface energies exceed their liquids' measured surface tensions), and were 0.76 J/m² too high on average, most of all on nitrides, SiC and diamond, and their differences were worse than predicting none (1.04 against 0.54 J/m²). The dipole is unchecked. Where two metals' barriers were calculated to differ by 0.65 eV or more, the measured difference was typically a third of that, so a ranking of metals is the calculation's, and may not hold in real contacts. The 25 electron barriers that were calculated at 0.6 eV or less, with 1.5 eV or more for holes, were 0.5 eV too low on average. About a fifth of the library was added after this comparison: most of its magnets, ordered alloys and semimetals, every crystal of over 24 atoms, and those with Pr, Nd or a noble gas. Eleven electron barriers with those metals, seven of them Cr's, were then 0.77 eV off, or 0.43 without Cr on BN, which was 2.2 eV too low. Three more were stopped unfinished.", "properties": {"electron barrier": {"bar": "missed, with an error in a change of substrate of 0.63 eV, against a bar of 0.40 and 1.31 for predicting no change", "least_change_taken_as_resolved": "0.65 eV"}, "hole barrier": {"bar": "missed, with an error in a change of substrate of 0.80 eV, against a bar of 0.40 and 1.71 for predicting no change", "least_change_taken_as_resolved": "0.8 eV"}}, "failed": {"a barrier's change between two metals on one substrate": "an error of 0.44 eV, against a bar of 0.40 and 0.38 for predicting no change", "work of separation": "an error in a change of 1.04 J/m², against a bar of 0.45 and 0.54 for predicting no change"}}, "known_limit": "Against measurements of liquid metals on crystals with a gap, this method's works of separation did worse than predicting no change. They are those of ideal, clean faces, and can be many times the measured ones, above all on diamond, SiC and nitrides. Our DFT code often warns that a k-mesh, which is shifted off Γ, lacks the crystal's symmetry. For 107 bulk crystals with that warning, the HSE06 gaps were within 0.1 eV of VASP's. Its effect on the slabs is untested.", "warnings": ["Nothing tests how far the two crystals would react in time, or whether this interface could be grown. Other faces, endings or oxygen contents can give very different values."], "substrate": {"formula": "CaS", "space_group": "Fm-3m", "lattice_lengths_A": [5.684, 5.684, 5.684], "face": "(100)", "cells_in_the_ending": 1, "outer_planes_before_relaxing": "CaS, CaS at 2.8 Å", "on_the_relaxed_bare_face": "each element's outermost atom lies at a depth of 0.0 Å for S and 0.1 Å for Ca", "hse06_gap_eV": 3.4, "r2scan_rvv10_gap_without_spin_orbit_coupling_eV": 2.75, "spin_orbit_coupling_included": false, "bare_ionisation_energy_eV": 5.33, "bare_electron_affinity_eV": 1.94}, "film": {"formula": "YNi2", "space_group": "Fd-3m", "lattice_lengths_A": [7.101, 7.101, 7.101], "face": "(100)", "cells_in_the_ending": 1, "outer_planes_before_relaxing": "Ni₂, Y at 0.9 Å, Ni₂ at 1.8 Å, Y at 2.7 Å", "on_the_relaxed_bare_face": "each element's outermost atom lies at a depth of 0.0 Å for Ni and 0.3 Å for Y", "note": "The lattice lengths are the unstrained crystal's, and the bare levels the strained film's.", "bare_work_function_eV": 3.99}, "fit": "5 cells of YNi₂(100) on 8 of CaS(100), with [031] along [001], in 129.2 Å² and 217 atoms; the film is strained by +1.2% and +1.2% in the plane and −1.1% along its normal", "values": {"electron_barrier_eV": 0.43, "hole_barrier_eV": 2.96, "work_of_separation_J_per_m2": 1.1, "shortest_distance_across_A": 2.29, "interface_dipole_eV": 1.62}, "standard_errors": {}, "definitions": {"electron_barrier_eV": "The substrate's conduction edge less the Fermi level.", "hole_barrier_eV": "The Fermi level less the substrate's valence edge.", "work_of_separation_J_per_m2": "The energy to part the interface into two relaxed slabs, with the film still strained.", "shortest_distance_across_A": "The shortest distance between an atom of the substrate and one of the film.", "interface_dipole_eV": "How far joining raises the film's levels against the substrate's, from where a common vacuum level puts them."}, "search": ["the learned potential PET-MAD, with D3's dispersion, relaxed 32 placings of 2 pairs of endings, and has a work of separation of 1.30 J/m² for this one", "CaS ends, before relaxing and in one cell of its face, in CaS, CaS at 2.8 Å", "YNi₂ ends, before relaxing and in one cell of its face, in Ni₂, Y at 0.9 Å, Ni₂ at 1.8 Å, Y at 2.7 Å"], "other_endings": ["in the same DFT with YNi₂ ending in Y, Ni₂ at 0.9 Å, Y at 1.8 Å, Ni₂ at 2.7 Å, which ranks 0.25 J/m² behind: electron barrier 0.52 eV, hole barrier 2.87 eV, dipole +0.42 eV and work of separation 0.76 J/m², with a bare work function of 2.88 eV for YNi₂ and Y–S nearest across (its joined cell's furthest atom, of Y, moved 1.60 Å; less sure, for a rearranged joined cell and a rearranged bare slab)"], "bonding": "shortest distance across 2.29 Å (Ni–S, the film's atom first); contacts within 1.17 times their covalent radii and 0.7 Å of both atoms' shortest: Ni–S 6.2 per nm² at 2.29–2.47 Å, Ni–Ca 7.7 per nm² at 2.62–3.01 Å, Y–S 3.9 per nm² at 2.77–3.10 Å, Y–Ca 3.1 per nm² at 3.30–3.31 Å", "structure": {"cell_A": [[8.039, 8.039, 0.0], [-8.039, 8.039, 0.0], [0.0, 0.0, 44.8]], "symbols": "Ca S Ca S Ca S Ca S Ca S Ca S Ca S Ca S Ca S Ca S Ca S Ca S Ca S Ca S Ca S Ca S Ca S Ca S Ca S Ca S Ca S Ca S Ca S Ca S Ca S Ca S Ca S Ca S Ca S Ca S Ca S Ca S Ca S Ca S Ca S Ca S Ca S Ca S Ca S Ca S Ca S Ca S Ca S Ca S Ca S Ca S Ca S Ca S Ca S Ca S Ca S Ca S Ca S Ca S Ca S Ca S Y Ni Ni Y Ni Ni Y Ni Ni Y Ni Ni Y Ni Ni Y Ni Ni Y Ni Ni Y Ni Ni Y Ni Ni Y Ni Ni Y Ni Ni Y Ni Ni Y Ni Ni Y Ni Ni Y Ni Ni Y Ni Ni Y Ni Ni Y Ni Ni Y Ni Ni Y Ni Ni Y Ni Ni Y Ni Ni Y Ni Ni Y Ni Ni Y Ni Ni Y Ni Ni Y Ni Ni Y Ni Ni Y Ni Ni Y Ni Ni Y Ni Ni Y Ni Ni Y Ni Ni Y Ni Ni Y Ni Ni", "substrate_atoms": 112, "positions_from_the_learned_potential_A": [[-4.02, 4.02, 7.21], [-2.01, 6.03, 7.13], [-2.01, 6.03, 9.97], [4.02, 12.06, 10.0], [4.02, 12.06, 12.82], [-2.01, 6.03, 12.82], [-2.01, 6.03, 15.67], [4.02, 12.06, 15.67], [4.02, 12.06, 18.51], [-2.01, 6.03, 18.51], [-2.01, 6.03, 21.36], [-4.04, 4.05, 21.42], [3.79, 12.16, 24.22], [-2.0, 6.04, 24.49], [-4.02, 8.04, 7.21], [-2.01, 10.05, 7.13], [-2.01, 10.05, 9.97], [-4.02, 8.04, 10.0], [-4.02, 8.04, 12.82], [-2.01, 10.05, 12.82], [-2.01, 10.05, 15.67], [-4.02, 8.04, 15.67], [-4.02, 8.04, 18.51], [-2.01, 10.05, 18.51], [-2.01, 9.99, 21.33], [-4.02, 8.0, 21.38], [-4.1, 8.05, 24.19], [-1.97, 9.92, 24.37], [-8.04, 8.04, 7.21], [-6.03, 10.05, 7.13], [-6.03, 10.05, 9.97], [0.0, 16.08, 10.0], [0.0, 0.0, 12.82], [2.01, 2.01, 12.82], [2.01, 2.01, 15.67], [0.0, 0.0, 15.67], [0.0, 0.0, 18.51], [-6.03, 10.05, 18.51], [-6.03, 10.05, 21.29], [-0.03, 0.03, 21.33], [7.97, 8.06, 24.13], [-6.03, 10.05, 24.06], [0.0, 4.02, 7.21], [2.01, 6.03, 7.13], [2.01, 6.03, 9.97], [0.0, 4.02, 10.0], [-0.0, 4.02, 12.82], [2.01, 6.03, 12.82], [2.01, 6.03, 15.67], [-0.0, 4.02, 15.67], [-0.0, 4.02, 18.51], [2.01, 6.03, 18.51], [2.05, 6.01, 21.34], [-0.0, 4.06, 21.38], [0.08, 4.01, 24.19], [2.2, 6.04, 24.32], [0.0, 8.04, 7.21], [2.01, 10.05, 7.13], [2.01, 10.05, 9.97], [0.0, 8.04, 10.0], [-0.0, 8.04, 12.82], [2.01, 10.05, 12.82], [2.01, 10.05, 15.67], [-0.0, 8.04, 15.67], [0.0, 8.04, 18.51], [2.01, 10.05, 18.51], [2.01, 10.05, 21.32], [0.02, 8.01, 21.42], [0.24, 7.95, 24.22], [2.01, 10.05, 24.29], [0.0, 12.06, 7.21], [-6.03, 6.03, 7.13], [-6.03, 6.03, 9.97], [0.0, 12.06, 10.0], [0.0, 12.06, 12.82], [-6.03, 6.03, 12.82], [2.01, 14.07, 15.67], [0.0, 12.06, 15.67], [0.0, 12.06, 18.51], [-6.03, 6.03, 18.51], [1.97, 14.09, 21.34], [-0.01, 12.03, 21.29], [-0.11, 11.95, 23.97], [1.83, 14.06, 24.32], [-4.02, 12.06, 7.21], [-2.01, 14.07, 7.13], [-2.01, 14.07, 9.97], [-4.02, 12.06, 10.0], [-4.02, 12.06, 12.82], [-2.01, 14.07, 12.82], [-2.01, 14.07, 15.67], [-4.02, 12.06, 15.67], [-4.02, 12.06, 18.51], [-2.01, 14.07, 18.51], [6.03, 6.03, 21.32], [-4.0, 12.03, 21.32], [-3.96, 12.03, 24.13], [6.02, 6.03, 24.17], [4.02, 8.04, 7.21], [-2.01, 2.01, 7.13], [-2.01, 2.01, 9.97], [4.02, 8.04, 10.0], [4.02, 8.04, 12.82], [-2.01, 2.01, 12.82], [6.03, 10.05, 15.67], [4.02, 8.04, 15.67], [4.02, 8.04, 18.51], [-2.01, 2.01, 18.51], [-2.0, 2.07, 21.33], [4.03, 8.08, 21.28], [4.12, 8.16, 23.97], [-2.05, 2.15, 24.37], [-4.41, 6.84, 37.67], [1.6, 12.87, 36.65], [-4.0, 4.02, 36.65], [-6.82, 7.64, 35.82], [-4.81, 5.66, 35.05], [2.41, 11.23, 35.04], [0.41, 13.27, 34.11], [-3.21, 6.43, 33.26], [-5.62, 7.24, 33.26], [2.82, 12.46, 32.39], [0.01, 12.06, 31.51], [0.81, 14.47, 31.51], [-4.37, 6.81, 30.63], [1.61, 12.86, 29.74], [-3.99, 3.99, 29.75], [-6.75, 7.62, 28.95], [-4.76, 5.55, 28.06], [2.45, 11.27, 28.05], [0.36, 13.32, 26.91], [-3.25, 6.3, 26.36], [-5.62, 7.06, 26.36], [0.41, 5.23, 37.67], [-1.62, 3.22, 36.65], [0.83, 2.41, 36.65], [-2.0, 6.03, 35.82], [0.02, 4.05, 35.05], [-0.81, 1.58, 35.04], [-2.8, 3.62, 34.11], [1.61, 4.83, 33.26], [-0.79, 5.63, 33.26], [-0.39, 2.81, 32.39], [4.83, 10.45, 31.51], [-2.4, 4.82, 31.51], [0.37, 5.25, 30.63], [-1.61, 3.26, 29.76], [0.83, 2.43, 29.78], [-2.0, 6.03, 28.82], [0.07, 4.05, 28.01], [-0.77, 1.64, 28.15], [-2.47, 3.47, 26.94], [1.61, 5.0, 26.36], [-0.76, 5.75, 26.36], [2.02, 10.05, 37.67], [-0.01, 8.05, 36.65], [2.43, 7.23, 36.65], [-0.39, 10.85, 35.82], [1.63, 8.87, 35.05], [0.8, 6.4, 35.04], [-1.2, 8.44, 34.11], [3.22, 9.65, 33.26], [0.81, 10.45, 33.26], [1.21, 7.64, 32.39], [-1.6, 7.23, 31.51], [-0.79, 9.65, 31.51], [2.02, 10.05, 30.6], [-0.02, 8.07, 29.75], [2.42, 7.24, 29.74], [-0.36, 10.86, 28.82], [1.59, 8.83, 28.05], [0.76, 6.5, 28.06], [-1.54, 8.6, 26.92], [3.16, 9.63, 26.34], [0.89, 10.46, 26.33], [6.84, 8.44, 37.67], [4.81, 6.44, 36.65], [-0.78, 13.66, 36.65], [4.43, 9.24, 35.82], [6.45, 7.27, 35.05], [-2.41, 12.83, 35.04], [3.63, 6.83, 34.11], [-8.03, 8.04, 33.26], [5.64, 8.84, 33.26], [-2.0, 14.07, 32.39], [3.22, 5.63, 31.51], [4.03, 8.04, 31.51], [6.82, 8.45, 30.62], [4.8, 6.41, 29.77], [-0.76, 13.68, 29.77], [4.4, 9.22, 28.82], [6.37, 7.26, 28.11], [-2.33, 12.84, 28.12], [3.73, 6.75, 26.89], [-7.93, 8.04, 26.75], [5.78, 8.84, 26.35], [-2.8, 11.66, 37.67], [-4.83, 9.65, 36.65], [-2.39, 8.84, 36.65], [2.82, 4.42, 35.82], [-3.2, 10.48, 35.05], [-4.02, 8.01, 35.04], [-6.02, 10.05, 34.11], [-1.6, 11.26, 33.26], [-4.01, 12.06, 33.26], [-3.61, 9.25, 32.39], [-6.42, 8.84, 31.51], [2.42, 3.22, 31.51], [-2.78, 11.65, 30.62], [-4.83, 9.63, 29.78], [-2.4, 8.8, 29.76], [2.75, 4.44, 28.94], [-3.23, 10.42, 28.15], [-4.08, 8.01, 28.0], [-6.02, 10.05, 26.82], [-1.74, 11.26, 26.36], [3.93, 4.01, 26.75]], "relaxed_positions_A": [[-4.02, 4.02, 7.21], [-2.01, 6.03, 7.13], [-2.01, 6.03, 9.97], [4.02, 12.06, 10.0], [4.02, 12.06, 12.82], [-2.01, 6.03, 12.82], [-2.01, 6.03, 15.67], [4.02, 12.06, 15.67], [4.02, 12.06, 18.51], [-2.01, 6.03, 18.51], [-2.01, 6.03, 21.4], [-4.04, 4.05, 21.39], [3.79, 12.15, 24.21], [-2.0, 6.03, 24.46], [-4.02, 8.04, 7.21], [-2.01, 10.05, 7.13], [-2.01, 10.05, 9.97], [-4.02, 8.04, 10.0], [-4.02, 8.04, 12.82], [-2.01, 10.05, 12.82], [-2.01, 10.05, 15.67], [-4.02, 8.04, 15.67], [-4.02, 8.04, 18.51], [-2.01, 10.05, 18.51], [-2.01, 9.99, 21.36], [-4.02, 8.01, 21.36], [-4.09, 8.04, 24.18], [-1.96, 9.91, 24.34], [-8.04, 8.04, 7.21], [-6.03, 10.05, 7.13], [-6.03, 10.05, 9.97], [0.0, 16.08, 10.0], [0.0, 0.0, 12.82], [2.01, 2.01, 12.82], [2.01, 2.01, 15.67], [0.0, 0.0, 15.67], [0.0, 0.0, 18.51], [-6.03, 10.05, 18.51], [-6.03, 10.05, 21.31], [-0.02, 0.03, 21.31], [7.98, 8.07, 24.14], [-6.03, 10.05, 24.06], [0.0, 4.02, 7.21], [2.01, 6.03, 7.13], [2.01, 6.03, 9.97], [0.0, 4.02, 10.0], [0.0, 4.02, 12.82], [2.01, 6.03, 12.82], [2.01, 6.03, 15.67], [0.0, 4.02, 15.67], [0.0, 4.02, 18.51], [2.01, 6.03, 18.51], [2.05, 6.01, 21.36], [0.0, 4.05, 21.36], [0.08, 4.02, 24.18], [2.19, 6.04, 24.28], [0.0, 8.04, 7.21], [2.01, 10.05, 7.13], [2.01, 10.05, 9.97], [0.0, 8.04, 10.0], [0.0, 8.04, 12.82], [2.01, 10.05, 12.82], [2.01, 10.05, 15.67], [0.0, 8.04, 15.67], [0.0, 8.04, 18.51], [2.01, 10.05, 18.51], [2.01, 10.05, 21.34], [0.02, 8.01, 21.38], [0.23, 7.95, 24.21], [2.01, 10.05, 24.22], [0.0, 12.06, 7.21], [-6.03, 6.03, 7.13], [-6.03, 6.03, 9.97], [0.0, 12.06, 10.0], [0.0, 12.06, 12.82], [-6.03, 6.03, 12.82], [2.01, 14.07, 15.67], [0.0, 12.06, 15.67], [0.0, 12.06, 18.51], [-6.03, 6.03, 18.51], [1.97, 14.09, 21.36], [-0.01, 12.03, 21.27], [-0.1, 11.95, 23.96], [1.83, 14.06, 24.28], [-4.02, 12.06, 7.21], [-2.01, 14.07, 7.13], [-2.01, 14.07, 9.97], [-4.02, 12.06, 10.0], [-4.02, 12.06, 12.82], [-2.01, 14.07, 12.82], [-2.01, 14.07, 15.67], [-4.02, 12.06, 15.67], [-4.02, 12.06, 18.51], [-2.01, 14.07, 18.51], [6.03, 6.03, 21.33], [-3.99, 12.03, 21.31], [-3.96, 12.03, 24.13], [6.03, 6.03, 24.14], [4.02, 8.04, 7.21], [-2.01, 2.01, 7.13], [-2.01, 2.01, 9.97], [4.02, 8.04, 10.0], [4.02, 8.04, 12.82], [-2.01, 2.01, 12.82], [6.03, 10.05, 15.67], [4.02, 8.04, 15.67], [4.02, 8.04, 18.51], [-2.01, 2.01, 18.51], [-2.01, 2.07, 21.36], [4.03, 8.07, 21.26], [4.11, 8.15, 23.96], [-2.05, 2.15, 24.34], [-4.41, 6.84, 37.69], [1.6, 12.87, 36.67], [-4.0, 4.02, 36.67], [-6.82, 7.64, 35.84], [-4.8, 5.66, 35.06], [2.41, 11.23, 35.06], [0.41, 13.27, 34.12], [-3.21, 6.43, 33.27], [-5.62, 7.24, 33.27], [2.82, 12.46, 32.4], [0.01, 12.06, 31.53], [0.81, 14.47, 31.52], [-4.36, 6.8, 30.67], [1.63, 12.86, 29.75], [-3.99, 4.0, 29.75], [-6.75, 7.63, 28.96], [-4.76, 5.56, 28.05], [2.45, 11.28, 28.05], [0.4, 13.32, 26.93], [-3.23, 6.32, 26.37], [-5.62, 7.08, 26.37], [0.41, 5.23, 37.69], [-1.62, 3.22, 36.67], [0.83, 2.41, 36.67], [-2.0, 6.03, 35.84], [0.02, 4.05, 35.06], [-0.81, 1.58, 35.06], [-2.8, 3.62, 34.12], [1.61, 4.83, 33.27], [-0.79, 5.63, 33.27], [-0.39, 2.82, 32.4], [4.83, 10.45, 31.53], [-2.4, 4.82, 31.52], [0.36, 5.26, 30.67], [-1.59, 3.26, 29.77], [0.82, 2.44, 29.78], [-2.0, 6.03, 28.84], [0.07, 4.05, 28.0], [-0.78, 1.63, 28.16], [-2.47, 3.46, 26.94], [1.62, 4.98, 26.36], [-0.77, 5.75, 26.37], [2.02, 10.05, 37.69], [-0.01, 8.05, 36.67], [2.44, 7.23, 36.67], [-0.39, 10.85, 35.84], [1.63, 8.88, 35.06], [0.8, 6.4, 35.06], [-1.19, 8.44, 34.12], [3.22, 9.65, 33.27], [0.81, 10.45, 33.27], [1.22, 7.64, 32.4], [-1.6, 7.24, 31.53], [-0.79, 9.65, 31.52], [2.02, 10.05, 30.65], [-0.01, 8.06, 29.75], [2.41, 7.23, 29.75], [-0.35, 10.87, 28.84], [1.59, 8.81, 28.05], [0.76, 6.5, 28.05], [-1.54, 8.6, 26.93], [3.16, 9.61, 26.37], [0.89, 10.48, 26.36], [6.84, 8.44, 37.69], [4.81, 6.44, 36.67], [-0.78, 13.67, 36.67], [4.43, 9.24, 35.84], [6.45, 7.27, 35.06], [-2.41, 12.83, 35.06], [3.63, 6.84, 34.12], [-8.03, 8.04, 33.27], [5.64, 8.84, 33.27], [-2.0, 14.07, 32.4], [3.23, 5.63, 31.53], [4.03, 8.04, 31.52], [6.82, 8.45, 30.65], [4.8, 6.41, 29.77], [-0.77, 13.69, 29.77], [4.39, 9.23, 28.84], [6.36, 7.25, 28.12], [-2.32, 12.84, 28.12], [3.66, 6.77, 26.92], [-7.95, 8.05, 26.76], [5.78, 8.84, 26.38], [-2.8, 11.66, 37.69], [-4.83, 9.66, 36.67], [-2.39, 8.84, 36.67], [2.83, 4.42, 35.84], [-3.2, 10.48, 35.06], [-4.02, 8.01, 35.06], [-6.02, 10.05, 34.12], [-1.6, 11.26, 33.27], [-4.01, 12.06, 33.27], [-3.61, 9.25, 32.4], [-6.42, 8.84, 31.53], [2.42, 3.22, 31.52], [-2.78, 11.65, 30.65], [-4.82, 9.62, 29.78], [-2.41, 8.8, 29.77], [2.75, 4.43, 28.96], [-3.22, 10.43, 28.16], [-4.07, 8.01, 28.0], [-6.02, 10.05, 26.83], [-1.74, 11.26, 26.38], [3.95, 4.01, 26.76]], "largest_force_eV_per_A": 0.023}, "run_times": ["structure search with the learned potential PET-MAD and D3 (217 atoms): 320 s on 16 vCPUs (Intel Xeon).", "r²SCAN+rVV10 potentials and edges of a bulk crystal in our DFT code (2 atoms): 4 s on 16 vCPUs (AMD EPYC).", "HSE06 band edges of a bulk crystal in our DFT code (2 atoms): 10 s on 16 vCPUs (Intel Xeon).", "r²SCAN+rVV10 relaxation of a slab in our DFT code, 5 runs (105 to 217 atoms): 63 to 1,440 s each on 16 vCPUs (Intel Xeon).", "r²SCAN+rVV10 single point of a slab in our DFT code, 2 runs (217 atoms): 731 to 824 s each on 60 vCPUs (Intel Xeon).", "r²SCAN+rVV10 single point of a slab in our DFT code, 3 runs (105 to 112 atoms): 202 to 319 s each on 16 vCPUs (AMD EPYC, Intel Xeon)."]}